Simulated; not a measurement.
{"formula": "KCuP2S5", "space_group": "P2_1/c", "property": "Bader charges", "method": {"name": "r²SCAN, with Bader's analysis of the density", "program": "our DFT code", "known_error": "In our tests on over 100 crystals, our DFT code's and VASP's mean charges of an element differed by 0.01 e in the median, and by about 0.3 e at most, in perchlorates, where our DFT code's match a calculation with all the electrons."}, "notes": ["Sites are numbered by element in the order of the structure's list, and are given only where an element's atoms differ by 0.05 e or more.", "A Bader charge is not an oxidation state: in a salt it's usually smaller, and in an alloy it also counts how the atoms share the space.", "Our own script averages the atoms' charges, and gives any maximum of the density on a bond between two like atoms of a non-metal or metalloid to those atoms.", "The remaining notes are on the crystal's structure and ground state.", "r²SCAN puts Cu's and Ag's filled d levels too high, so such a compound's gap is typically 0.6 to 1.1 eV too narrow, and can close."], "structure": {"cell": {"a": 10.251, "b": 7.499, "c": 12.71, "beta": 120.96}, "sites": [["K", "4e", 0.1226, 0.1375, 0.2242], ["Cu", "4e", 0.3587, 0.6742, 0.1726], ["P", "4e", 0.312, 0.6641, 0.4227], ["P", "4e", 0.3312, 0.0667, 0.0423], ["S", "4e", 0.1282, 0.1763, 0.9684], ["S", "4e", 0.2043, 0.5895, 0.2478], ["S", "4e", 0.2185, 0.6372, 0.9668], ["S", "4e", 0.4326, 0.5205, 0.7177], ["S", "4e", 0.46, 0.2462, 0.5064]], "relaxed_in": "r²SCAN", "starting_structure": "a guess, made by putting other elements into another crystal's structure, and relaxing or resizing it with learned potentials"}, "values": {"mean_charges_e": {"K": 0.86, "Cu": 0.56, "P": 1.34, "S": -0.82}, "charges_of_unlike_sites_e": {"S1": -0.96, "S2": -0.9, "S3": -0.84, "S4": -0.79, "S5": -0.6}, "mean_basin_volumes_Å3": {"K": 22.2, "Cu": 14.1, "P": 11.2, "S": 30.0}}, "ground_state": {"method": "r²SCAN", "program": "our DFT code", "energy_above_hull_meV_per_atom": 0, "magnetic_order": "none"}, "run_times": {"this_property": ["Our DFT code, r²SCAN single point with Bader charges (36 atoms, 48 k-points): 14 s on 16 vCPUs (AMD EPYC)."]}}